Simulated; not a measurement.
{"material": "amorphous Al₅₄Si₂₃Sr₂₃ oxide", "family": "silicate, aluminate and oxynitride glasses", "design": {"Al": 54, "Mg": 0, "Sr": 23, "La": 0, "Y": 0, "Sc": 0, "Ta": 0, "Ti": 0, "nitrogen": 0}, "nominal_atomic_percent": {"Al": 21.6, "Si": 9.2, "Sr": 9.2, "O": 60.0}, "method": "One small cell of this glass, which a learned potential quenched from the melt. r²SCAN in the DFT code relaxed the atoms without spin, in a cell whose volume the potential had set, and HSE06 was run on the result. A gap lies between a cell's highest filled and lowest empty levels at Γ, so tail and defect states count. The formation energy is from the elements' crystals and O₂ and N₂ molecules, with no correction. The quench is many orders of magnitude faster than any real melt's, and the glass has no hydrogen or pores, so a deposited film may be denser or lighter. This composition may crystallise or unmix when it is really melted.", "check_against_measurements": "None of these values has been checked against measurements.", "atoms_in_the_cell": {"Al": 18, "O": 49, "Si": 7, "Sr": 8}, "shows_crystalline_order": false, "formation_energy_ev_per_atom": -3.153, "r2scan_gap_ev": 4.062, "hse06_gap_ev": 5.123, "relaxation": {"converged": true, "steps": 8, "energy_change_ev": -0.091, "largest_force_left_ev_per_angstrom": 0.055}, "structure_from_the_learned_potential": {"cubic_cell_side_angstrom": 10.443, "positions_angstrom": {"Al": [[2.174, 3.589, 4.389], [5.086, 6.539, 6.93], [5.067, 5.811, 0.875], [7.738, 8.214, 2.653], [9.757, 1.037, 7.118], [7.36, 7.389, 10.171], [1.357, 9.907, 6.712], [6.613, 1.003, 5.108], [2.876, 5.216, 9.003], [9.549, 3.61, 5.454], [7.232, 3.881, 6.787], [6.542, 9.316, 7.456], [5.38, 1.97, 7.872], [8.762, 8.985, 5.394], [8.217, 6.743, 7.756], [7.155, 4.141, 9.751], [2.52, 1.923, 8.498], [7.238, 6.203, 5.119]], "O": [[6.388, 3.436, 8.366], [4.997, 0.871, 1.649], [7.782, 4.474, 5.081], [2.044, 3.617, 8.874], [8.433, 2.97, 10.28], [3.213, 7.338, 3.957], [7.461, 6.698, 3.451], [7.489, 0.691, 0.716], [9.303, 1.838, 5.633], [5.38, 6.331, 5.126], [5.225, 8.219, 7.245], [1.665, 3.671, 2.661], [4.195, 1.974, 9.261], [6.376, 2.344, 6.232], [5.964, 0.322, 8.192], [4.925, 0.49, 4.892], [3.665, 5.769, 7.547], [2.131, 0.701, 9.956], [10.059, 0.849, 0.52], [9.013, 9.044, 3.654], [1.105, 1.041, 7.54], [0.562, 8.899, 9.899], [7.543, 8.245, 8.572], [9.674, 3.48, 3.505], [10.051, 4.975, 1.323], [8.982, 4.019, 7.199], [7.893, 5.787, 9.425], [0.871, 3.957, 5.511], [7.171, 1.322, 3.372], [1.643, 8.403, 7.534], [10.075, 9.82, 6.264], [4.864, 5.612, 2.612], [6.418, 9.378, 2.514], [3.357, 4.824, 4.661], [6.162, 4.414, 0.685], [9.963, 6.95, 8.134], [1.616, 6.462, 9.419], [1.41, 9.861, 1.775], [7.349, 9.962, 5.918], [8.387, 7.873, 1.049], [2.532, 10.162, 5.472], [6.761, 5.753, 7.043], [3.691, 5.178, 0.071], [2.841, 1.993, 4.354], [8.862, 0.928, 8.634], [5.697, 7.315, 0.25], [8.348, 7.372, 6.001], [0.481, 5.926, 3.577], [3.671, 1.74, 6.939]], "Si": [[4.176, 6.059, 3.995], [0.96, 10.32, 0.28], [3.513, 1.046, 5.47], [0.264, 4.549, 2.74], [0.82, 7.709, 8.753], [6.522, 0.508, 2.069], [8.664, 1.347, 10.182]], "Sr": [[1.568, 6.358, 5.727], [3.646, 2.922, 1.007], [7.594, 4.345, 2.608], [4.575, 10.034, 9.946], [0.253, 7.506, 1.788], [3.696, 9.528, 3.193], [10.236, 4.532, 9.334], [10.022, 0.96, 3.307]]}}, "structure_relaxed_by_dft": {"cubic_cell_side_angstrom": 10.443, "positions_angstrom": {"Al": [[2.168, 3.582, 4.403], [5.076, 6.56, 6.928], [5.073, 5.814, 0.865], [7.772, 8.207, 2.666], [9.735, 1.041, 7.114], [7.374, 7.397, 10.186], [1.344, 9.923, 6.744], [6.607, 1.002, 5.12], [2.886, 5.228, 9.002], [9.554, 3.605, 5.447], [7.233, 3.882, 6.791], [6.53, 9.318, 7.469], [5.388, 1.976, 7.898], [8.748, 8.992, 5.412], [8.205, 6.748, 7.761], [7.154, 4.141, 9.749], [2.533, 1.947, 8.504], [7.227, 6.201, 5.126]], "O": [[6.375, 3.458, 8.364], [5.007, 0.855, 1.655], [7.773, 4.475, 5.086], [2.045, 3.631, 8.872], [8.429, 2.964, 10.279], [3.209, 7.345, 3.908], [7.483, 6.699, 3.463], [7.52, 0.683, 0.749], [9.296, 1.827, 5.611], [5.363, 6.362, 5.117], [5.203, 8.239, 7.256], [1.661, 3.656, 2.673], [4.201, 1.992, 9.286], [6.373, 2.338, 6.245], [5.963, 0.325, 8.22], [4.92, 0.48, 4.906], [3.664, 5.776, 7.542], [2.136, 0.672, 9.918], [10.082, 0.859, 0.493], [9.012, 9.072, 3.675], [1.082, 1.065, 7.544], [0.539, 8.898, 9.876], [7.535, 8.242, 8.58], [9.666, 3.494, 3.502], [10.092, 4.96, 1.298], [8.986, 3.983, 7.198], [7.895, 5.785, 9.421], [0.874, 3.956, 5.534], [7.161, 1.294, 3.386], [1.663, 8.41, 7.54], [10.064, 9.813, 6.292], [4.862, 5.614, 2.6], [6.431, 9.353, 2.509], [3.336, 4.843, 4.645], [6.162, 4.415, 0.681], [9.958, 6.96, 8.121], [1.604, 6.476, 9.412], [1.435, 9.825, 1.729], [7.338, 9.965, 5.934], [8.419, 7.86, 1.064], [2.528, 10.16, 5.502], [6.754, 5.769, 7.036], [3.673, 5.198, 0.087], [2.845, 1.987, 4.38], [8.837, 0.936, 8.629], [5.707, 7.326, 0.257], [8.341, 7.373, 6.005], [0.476, 5.914, 3.563], [3.675, 1.726, 6.957]], "Si": [[4.175, 6.06, 3.98], [0.966, 10.309, 0.254], [3.513, 1.038, 5.492], [0.267, 4.539, 2.725], [0.809, 7.715, 8.733], [6.522, 0.482, 2.079], [8.664, 1.347, 10.181]], "Sr": [[1.584, 6.344, 5.7], [3.661, 2.948, 1.03], [7.588, 4.372, 2.611], [4.534, 10.021, 9.917], [0.325, 7.415, 1.709], [3.736, 9.524, 3.2], [10.243, 4.524, 9.305], [9.969, 0.988, 3.293]]}}, "run_times": ["a learned potential's quench at 7 K/ps in LAMMPS, 4 melts to a run, 4 runs (397 to 400 atoms): 3,389 to 3,742 s each on 4 vCPUs (AMD EPYC).", "a learned potential's quench of 6 small cells in LAMMPS (80 atoms): 233 s on 4 vCPUs (AMD EPYC).", "r²SCAN relaxation, 6 runs (78 to 83 atoms): 24 to 81 s each on 16 vCPUs (AMD EPYC, Intel Xeon).", "r²SCAN single point, 6 runs (78 to 83 atoms): 7 to 11 s each on 16 vCPUs (AMD EPYC, Intel Xeon).", "HSE06 single point, 6 runs (78 to 83 atoms): 14 to 24 s each on 16 vCPUs (AMD EPYC, Intel Xeon)."]}